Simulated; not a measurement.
{"material": "Fm-3m Co(110) on Fm-3m HfO₂(110)", "family": "metals on semiconductors and insulators", "design": {"substrate": "HfO2 Fm-3m", "film": "Co Fm-3m", "fit": 1}, "method": "One abrupt interface between two stoichiometric slabs in vacuum, at 0 K, with the film strained to the substrate. Indices are on the axes of each space group's standard setting. Each crystal was relaxed beforehand in r²SCAN+rVV10 in VASP. The learned potential PET-MAD ranked its faces and endings, and with D3 chose the arrangement, and but for magnetic metals and some other magnets set the film's thinning and inner displacements and each slab's far face, which DFT holds as they are. r²SCAN+rVV10 in our DFT code (PAW, 480 eV, dipole correction) relaxed up to 6 Å on each side of the interface, and the same atoms of each slab alone, for up to three pairs of endings. The values are those of the pair with the highest work of separation less the cost of its two cuts, which is the potential's less what the bare slabs gain in DFT. Band edges are those of the unstrained bulk crystals in HSE06, plus any spin–orbit shift from r²SCAN in VASP, lined up by the atoms' potentials in each slab's middle, and followed to the interface along any field there.", "check_against_measurements": {"summary": "The barriers were compared with published measurements on 249 pairs, whatever face was measured and with a pair's two barriers related by its measured gap, and were 0.45 eV off for electrons and 0.53 for holes (root mean square), with the largest misses on wide gaps. Their differences between two substrates under one metal beat predicting none, though for electrons only narrowly without the gaps of over 5 eV, but those between two metals on one substrate didn't: they were 0.44 eV off against 0.38, though 70% of those measured at 0.2 eV or more had the right sign. The works were compared with those of 62 pairs, mostly from liquid drops on ceramics or glass and then raised by 28% (the median by which the solid metals' calculated surface energies exceed their liquids' measured surface tensions), and were 0.76 J/m² too high on average, most of all on nitrides, SiC and diamond, and their differences were worse than predicting none (1.04 against 0.54 J/m²). The dipole is unchecked. Where two metals' barriers were calculated to differ by 0.65 eV or more, the measured difference was typically a third of that, so a ranking of metals is the calculation's, and may not hold in real contacts. The 25 electron barriers that were calculated at 0.6 eV or less, with 1.5 eV or more for holes, were 0.5 eV too low on average. About a fifth of the library was added after this comparison: most of its magnets, ordered alloys and semimetals, every crystal of over 24 atoms, and those with Pr, Nd or a noble gas. Eleven electron barriers with those metals, seven of them Cr's, were then 0.77 eV off, or 0.43 without Cr on BN, which was 2.2 eV too low. Three more were stopped unfinished.", "properties": {"electron barrier": {"bar": "missed, with an error in a change of substrate of 0.63 eV, against a bar of 0.40 and 1.31 for predicting no change", "least_change_taken_as_resolved": "0.65 eV"}, "hole barrier": {"bar": "missed, with an error in a change of substrate of 0.80 eV, against a bar of 0.40 and 1.71 for predicting no change", "least_change_taken_as_resolved": "0.8 eV"}}, "failed": {"a barrier's change between two metals on one substrate": "an error of 0.44 eV, against a bar of 0.40 and 0.38 for predicting no change", "work of separation": "an error in a change of 1.04 J/m², against a bar of 0.45 and 0.54 for predicting no change"}}, "known_limit": "Against measurements of liquid metals on crystals with a gap, this method's works of separation did worse than predicting no change. They are those of ideal, clean faces, and can be many times the measured ones, above all on diamond, SiC and nitrides. Our DFT code often warns that a k-mesh, which is shifted off Γ, lacks the crystal's symmetry. For 107 bulk crystals with that warning, the HSE06 gaps were within 0.1 eV of VASP's. Its effect on the slabs is untested.", "warnings": ["Nothing tests how far the two crystals would react in time, or whether this interface could be grown. Other faces, endings or oxygen contents can give very different values."], "substrate": {"formula": "HfO2", "space_group": "Fm-3m", "lattice_lengths_A": [5.038, 5.038, 5.038], "face": "(110)", "cells_in_the_ending": 1, "outer_planes_before_relaxing": "HfO₂, HfO₂ at 1.8 Å", "on_the_relaxed_bare_face": "each element's outermost atom lies at a depth of 0.0 Å for O and 0.3 Å for Hf", "hse06_gap_eV": 5.43, "r2scan_rvv10_gap_without_spin_orbit_coupling_eV": 4.29, "spin_orbit_coupling_included": true, "bare_ionisation_energy_eV": 6.6, "bare_electron_affinity_eV": 1.17}, "film": {"formula": "Co", "space_group": "Fm-3m", "lattice_lengths_A": [3.502, 3.502, 3.502], "face": "(110)", "cells_in_the_ending": 1, "outer_planes_before_relaxing": "Co, Co at 1.2 Å, Co at 2.5 Å", "note": "The lattice lengths are the unstrained crystal's, and the bare levels the strained film's.", "bare_work_function_eV": 4.53}, "fit": "2 cells of Co(110) on 1 of HfO₂(110), with [001] along [1-10], in 17.9 Å² and 53 atoms; the film is strained by +1.7% and +1.7% in the plane and −1.9% along its normal", "values": {"electron_barrier_eV": 1.84, "hole_barrier_eV": 3.59, "work_of_separation_J_per_m2": 2.4, "shortest_distance_across_A": 1.94, "interface_dipole_eV": 1.52}, "standard_errors": {}, "definitions": {"electron_barrier_eV": "The substrate's conduction edge less the Fermi level.", "hole_barrier_eV": "The Fermi level less the substrate's valence edge.", "work_of_separation_J_per_m2": "The energy to part the interface into two relaxed slabs, with the film still strained.", "shortest_distance_across_A": "The shortest distance between an atom of the substrate and one of the film.", "interface_dipole_eV": "How far joining raises the film's levels against the substrate's, from where a common vacuum level puts them."}, "search": ["the learned potential PET-MAD, with D3's dispersion, relaxed 32 placings, and has a work of separation of 2.87 J/m² for this one", "HfO₂ ends, before relaxing and in one cell of its face, in HfO₂, HfO₂ at 1.8 Å", "the potential has no spin, and was given Ni in place of Co", "in the search, ferromagnetic Co kept its bulk's structure throughout"], "other_endings": [], "bonding": "shortest distance across 1.94 Å (Co–O, the film's atom first); contacts within 1.17 times their covalent radii and 0.7 Å of both atoms' shortest: Co–O 11.1 per nm² at 1.94–1.96 Å, Co–Hf 5.6 per nm² at 3.09 Å", "structure": {"cell_A": [[3.562, 0.0, 0.0], [0.0, 5.038, 0.0], [0.0, 0.0, 44.8]], "symbols": "Hf O O Hf O O Hf O O Hf O O Hf O O Hf O O Hf O O Hf O O Hf O O Hf O O Hf O O Co Co Co Co Co Co Co Co Co Co Co Co Co Co Co Co Co Co Co Co", "substrate_atoms": 33, "positions_from_the_learned_potential_A": [[0.0, 5.03, 7.32], [1.78, 1.21, 7.06], [1.78, 3.82, 7.06], [1.78, 2.52, 8.71], [0.0, 3.76, 8.88], [0.0, 1.26, 8.89], [3.56, 0.0, 10.74], [1.78, 1.26, 10.67], [1.78, 3.78, 10.67], [1.78, 2.52, 12.45], [0.0, 3.78, 12.45], [3.56, 1.26, 12.45], [0.0, 0.0, 14.23], [1.78, 1.26, 14.23], [1.78, 3.78, 14.23], [1.78, 2.52, 16.01], [0.0, 3.78, 16.01], [0.0, 1.26, 16.01], [0.0, 0.0, 17.79], [1.78, 1.26, 17.79], [1.78, 3.78, 17.79], [1.78, 2.52, 19.58], [0.0, 3.78, 19.58], [0.0, 1.26, 19.58], [0.0, 0.01, 21.31], [1.78, 1.35, 21.38], [1.78, 3.86, 21.38], [1.78, 2.51, 23.18], [0.0, 3.71, 23.17], [3.56, 1.2, 23.14], [0.0, 5.03, 24.83], [1.78, 1.28, 24.94], [1.78, 3.84, 24.94], [0.0, 2.56, 37.74], [1.78, 1.3, 36.53], [0.0, 2.56, 35.31], [1.78, 1.3, 34.1], [0.0, 2.56, 32.88], [1.78, 1.3, 31.67], [0.0, 2.56, 30.45], [1.78, 1.3, 29.24], [0.0, 2.56, 28.02], [1.78, 1.3, 26.81], [0.0, 0.04, 37.74], [1.78, 3.81, 36.53], [0.0, 0.04, 35.31], [1.78, 3.81, 34.1], [0.0, 0.04, 32.88], [1.78, 3.81, 31.67], [0.0, 0.04, 30.45], [1.78, 3.81, 29.24], [0.0, 0.04, 28.02], [1.78, 3.81, 26.81]], "relaxed_positions_A": [[0.0, 5.03, 7.32], [1.78, 1.21, 7.06], [1.78, 3.82, 7.06], [1.78, 2.52, 8.71], [0.0, 3.76, 8.88], [0.0, 1.26, 8.89], [3.56, 0.0, 10.74], [1.78, 1.26, 10.67], [1.78, 3.78, 10.67], [1.78, 2.52, 12.45], [0.0, 3.78, 12.45], [3.56, 1.26, 12.45], [0.0, 0.0, 14.23], [1.78, 1.26, 14.23], [1.78, 3.78, 14.23], [1.78, 2.52, 16.01], [0.0, 3.78, 16.01], [0.0, 1.26, 16.01], [0.0, 0.0, 17.79], [1.78, 1.26, 17.79], [1.78, 3.78, 17.79], [1.78, 2.52, 19.58], [0.0, 3.78, 19.58], [0.0, 1.26, 19.58], [0.0, 0.02, 21.34], [1.78, 1.36, 21.37], [1.78, 3.88, 21.36], [1.78, 2.51, 23.2], [-0.0, 3.7, 23.15], [3.56, 1.19, 23.15], [0.0, 5.02, 24.85], [1.78, 1.29, 24.93], [1.78, 3.84, 24.91], [0.0, 2.55, 37.78], [1.78, 1.29, 36.56], [0.0, 2.55, 35.35], [1.78, 1.29, 34.13], [0.0, 2.55, 32.92], [1.78, 1.29, 31.68], [0.0, 2.55, 30.46], [1.78, 1.28, 29.24], [0.0, 2.55, 28.01], [1.78, 1.38, 26.87], [0.0, 0.03, 37.78], [1.78, 3.81, 36.56], [0.0, 0.03, 35.35], [1.78, 3.81, 34.13], [0.0, 0.03, 32.92], [1.78, 3.81, 31.68], [0.0, 0.03, 30.44], [1.78, 3.82, 29.25], [0.0, 0.01, 27.94], [1.78, 3.76, 26.87]], "largest_force_eV_per_A": 0.059}, "run_times": ["structure search with the learned potential PET-MAD and D3 (53 atoms): 130 s on 16 vCPUs (AMD EPYC).", "r²SCAN+rVV10 potentials and edges of a bulk crystal in our DFT code (3 atoms): 7 s on 16 vCPUs (Intel Xeon).", "HSE06 band edges of a bulk crystal in our DFT code (3 atoms): 8 s on 16 vCPUs (Intel Xeon).", "r²SCAN+rVV10 relaxation of a slab in our DFT code, 3 runs (20 to 53 atoms): 43 to 738 s each on 16 vCPUs (AMD EPYC).", "r²SCAN+rVV10 single point of a slab in our DFT code, 3 runs (20 to 53 atoms): 17 to 336 s each on 16 vCPUs (AMD EPYC, Intel Xeon)."]}